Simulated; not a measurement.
{"material": "Fm-3m VN(100) on I-42d CuAlS₂(110)", "family": "metals on semiconductors and insulators", "design": {"substrate": "CuAlS2", "film": "VN", "fit": 1}, "method": "One abrupt interface between two stoichiometric slabs in vacuum, at 0 K, with the film strained to the substrate. Indices are on the axes of each space group's standard setting. Each crystal was relaxed beforehand in r²SCAN+rVV10 in VASP. The learned potential PET-MAD ranked its faces and endings, and with D3 chose the arrangement, and but for magnetic metals and some other magnets set the film's thinning and inner displacements and each slab's far face, which DFT holds as they are. r²SCAN+rVV10 in our DFT code (PAW, 480 eV, dipole correction) relaxed up to 6 Å on each side of the interface, and the same atoms of each slab alone, for up to three pairs of endings. The values are those of the pair with the highest work of separation less the cost of its two cuts, which is the potential's less what the bare slabs gain in DFT. Band edges are those of the unstrained bulk crystals in HSE06, plus any spin–orbit shift from r²SCAN in VASP, lined up by the atoms' potentials in each slab's middle, and followed to the interface along any field there.", "check_against_measurements": {"summary": "The barriers were compared with published measurements on 249 pairs, whatever face was measured and with a pair's two barriers related by its measured gap, and were 0.45 eV off for electrons and 0.53 for holes (root mean square), with the largest misses on wide gaps. Their differences between two substrates under one metal beat predicting none, though for electrons only narrowly without the gaps of over 5 eV, but those between two metals on one substrate didn't: they were 0.44 eV off against 0.38, though 70% of those measured at 0.2 eV or more had the right sign. The works were compared with those of 62 pairs, mostly from liquid drops on ceramics or glass and then raised by 28% (the median by which the solid metals' calculated surface energies exceed their liquids' measured surface tensions), and were 0.76 J/m² too high on average, most of all on nitrides, SiC and diamond, and their differences were worse than predicting none (1.04 against 0.54 J/m²). The dipole is unchecked. Where two metals' barriers were calculated to differ by 0.65 eV or more, the measured difference was typically a third of that, so a ranking of metals is the calculation's, and may not hold in real contacts. The 25 electron barriers that were calculated at 0.6 eV or less, with 1.5 eV or more for holes, were 0.5 eV too low on average. About a fifth of the library was added after this comparison: most of its magnets, ordered alloys and semimetals, every crystal of over 24 atoms, and those with Pr, Nd or a noble gas. Eleven electron barriers with those metals, seven of them Cr's, were then 0.77 eV off, or 0.43 without Cr on BN, which was 2.2 eV too low. Three more were stopped unfinished.", "properties": {"electron barrier": {"bar": "missed, with an error in a change of substrate of 0.63 eV, against a bar of 0.40 and 1.31 for predicting no change", "least_change_taken_as_resolved": "0.65 eV"}, "hole barrier": {"bar": "missed, with an error in a change of substrate of 0.80 eV, against a bar of 0.40 and 1.71 for predicting no change", "least_change_taken_as_resolved": "0.8 eV"}}, "failed": {"a barrier's change between two metals on one substrate": "an error of 0.44 eV, against a bar of 0.40 and 0.38 for predicting no change", "work of separation": "an error in a change of 1.04 J/m², against a bar of 0.45 and 0.54 for predicting no change"}}, "known_limit": "Against measurements of liquid metals on crystals with a gap, this method's works of separation did worse than predicting no change. They are those of ideal, clean faces, and can be many times the measured ones, above all on diamond, SiC and nitrides. Our DFT code often warns that a k-mesh, which is shifted off Γ, lacks the crystal's symmetry. For 107 bulk crystals with that warning, the HSE06 gaps were within 0.1 eV of VASP's. Its effect on the slabs is untested.", "warnings": ["VN is taken to have no magnetic order, and so has no spin here, whether or not r²SCAN would give it a moment.", "Nothing tests how far the two crystals would react in time, or whether this interface could be grown. Other faces, endings or oxygen contents can give very different values."], "substrate": {"formula": "CuAlS2", "space_group": "I-42d", "lattice_lengths_A": [5.277, 5.277, 10.446], "face": "(110)", "cells_in_the_ending": 1, "outer_planes_before_relaxing": "CuAlS₂, CuAlS₂ at 1.9 Å", "on_the_relaxed_bare_face": "each element's outermost atom lies at a depth of 0.0 Å for S, 0.9 Å for Cu and 0.9 Å for Al", "hse06_gap_eV": 3.14, "r2scan_rvv10_gap_without_spin_orbit_coupling_eV": 2.24, "spin_orbit_coupling_included": true, "bare_ionisation_energy_eV": 6.41, "bare_electron_affinity_eV": 3.28}, "film": {"formula": "VN", "space_group": "Fm-3m", "lattice_lengths_A": [4.099, 4.099, 4.099], "face": "(100)", "cells_in_the_ending": 1, "outer_planes_before_relaxing": "VN, VN at 2.0 Å", "on_the_relaxed_bare_face": "each element's outermost atom lies at a depth of 0.0 Å for N and 0.3 Å for V", "note": "The lattice lengths are the unstrained crystal's, and the bare levels the strained film's.", "bare_work_function_eV": 3.66}, "fit": "9 cells of VN(100) on 2 of CuAlS₂(110), with [01-3] along [1-11], in 78.0 Å² and 188 atoms; the film is strained by +4.4% and −1.3% in the plane and −0.5% along its normal", "values": {"electron_barrier_eV": 1.77, "hole_barrier_eV": 1.36, "work_of_separation_J_per_m2": 0.79, "shortest_distance_across_A": 1.91, "interface_dipole_eV": -1.39}, "standard_errors": {}, "definitions": {"electron_barrier_eV": "The substrate's conduction edge less the Fermi level.", "hole_barrier_eV": "The Fermi level less the substrate's valence edge.", "work_of_separation_J_per_m2": "The energy to part the interface into two relaxed slabs, with the film still strained.", "shortest_distance_across_A": "The shortest distance between an atom of the substrate and one of the film.", "interface_dipole_eV": "How far joining raises the film's levels against the substrate's, from where a common vacuum level puts them."}, "search": ["the learned potential PET-MAD, with D3's dispersion, relaxed 32 placings, and has a work of separation of 0.94 J/m² for this one", "CuAlS₂ ends, before relaxing and in one cell of its face, in CuAlS₂, CuAlS₂ at 1.9 Å", "VN ends, before relaxing and in one cell of its face, in VN, VN at 2.0 Å"], "other_endings": [], "bonding": "shortest distance across 1.91 Å (N–Al, the film's atom first); contacts within 1.17 times their covalent radii and 0.7 Å of both atoms' shortest: N–Al 1.3 per nm² at 1.91 Å, N–Cu 1.3 per nm² at 2.09 Å, V–S 6.4 per nm² at 2.50–2.82 Å, V–Cu 3.8 per nm² at 2.60–3.33 Å, V–Al 1.3 per nm² at 2.64 Å", "structure": {"cell_A": [[6.419, 0.0, 0.0], [2.258, 12.145, 0.0], [0.0, 0.0, 43.2]], "symbols": "S Cu Al S S Cu Al S S Cu Al S S Cu Al S S Cu Al S S Cu Al S S Cu Al S S Cu Al S S Cu Al S S Cu Al S S Cu Al S S Cu Al S S Cu Al S S Cu Al S S Cu Al S S Cu Al S S Cu Al S S Cu Al S S Cu Al S S Cu Al S V N V N V N V N V N V N V N V N V N V N V N V N V N V N V N V N V N V N V N V N V N V N V N V N V N V N V N V N V N V N V N V N V N V N V N V N V N V N V N V N V N V N V N V N V N V N V N V N V N V N V N V N V N V N", "substrate_atoms": 80, "positions_from_the_learned_potential_A": [[5.42, 5.33, 6.79], [2.86, 0.17, 7.7], [5.09, 3.42, 7.71], [3.22, 2.35, 7.16], [6.46, 2.18, 8.97], [2.45, 11.91, 8.81], [2.13, 3.02, 8.99], [2.25, 5.28, 9.06], [3.21, 2.27, 10.86], [5.38, 3.02, 10.82], [3.23, 0.01, 10.86], [5.44, 5.32, 10.89], [2.21, 5.33, 12.71], [2.17, 3.04, 12.73], [6.42, 0.0, 12.73], [6.43, 2.26, 12.76], [5.39, 5.29, 14.57], [3.21, 0.0, 14.6], [5.38, 3.04, 14.6], [3.25, 2.3, 14.62], [6.46, 2.3, 16.44], [6.42, 0.0, 16.46], [2.17, 3.04, 16.46], [2.18, 5.29, 16.49], [3.22, 2.26, 18.3], [5.38, 3.04, 18.33], [3.21, 0.0, 18.33], [5.42, 5.33, 18.35], [2.19, 5.3, 20.17], [2.23, 2.99, 20.25], [0.02, 0.05, 20.19], [6.45, 2.31, 20.21], [5.31, 5.32, 22.13], [5.58, 12.1, 22.01], [5.37, 3.05, 22.05], [3.3, 2.22, 22.14], [6.56, 2.06, 23.7], [2.56, 11.92, 24.06], [2.2, 2.91, 24.01], [2.03, 5.11, 23.82], [3.34, 11.4, 6.79], [7.2, 6.25, 7.7], [3.01, 9.49, 7.71], [7.56, 8.42, 7.16], [4.37, 8.26, 8.97], [4.53, 5.83, 8.81], [6.47, 9.09, 8.99], [6.59, 11.36, 9.06], [7.55, 8.34, 10.86], [3.3, 9.09, 10.82], [1.15, 6.08, 10.86], [3.36, 11.4, 10.89], [6.54, 11.41, 12.71], [6.51, 9.11, 12.73], [4.34, 6.07, 12.73], [4.35, 8.33, 12.76], [3.31, 11.37, 14.57], [7.55, 6.07, 14.6], [3.3, 9.11, 14.6], [7.58, 8.37, 14.62], [4.37, 8.37, 16.44], [4.34, 6.07, 16.46], [6.51, 9.11, 16.46], [6.52, 11.37, 16.49], [7.56, 8.33, 18.3], [3.3, 9.11, 18.33], [7.55, 6.07, 18.33], [3.33, 11.41, 18.35], [6.6, 11.37, 20.12], [6.5, 9.08, 20.18], [4.32, 6.05, 20.2], [4.35, 8.31, 20.17], [3.4, 11.37, 21.98], [7.49, 6.07, 22.02], [3.2, 9.14, 21.92], [7.53, 8.35, 22.08], [4.28, 8.55, 23.77], [3.9, 6.33, 23.67], [6.49, 9.18, 23.96], [6.68, 11.44, 23.89], [3.44, 11.78, 36.18], [4.13, 9.76, 36.41], [7.95, 11.12, 34.38], [3.44, 11.79, 34.29], [3.44, 11.79, 32.26], [7.95, 11.11, 32.26], [7.9, 11.32, 30.33], [3.43, 11.81, 30.14], [3.51, 11.64, 27.94], [7.94, 11.18, 28.15], [8.12, 10.82, 26.25], [3.56, 11.54, 25.85], [2.4, 2.33, 36.18], [3.09, 0.31, 36.41], [0.48, 1.68, 34.38], [2.4, 2.35, 34.29], [2.39, 2.34, 32.26], [0.49, 1.67, 32.26], [0.44, 1.48, 30.32], [2.36, 2.26, 30.18], [2.27, 2.45, 28.01], [0.5, 1.6, 28.08], [6.58, 2.09, 26.14], [2.29, 2.66, 25.89], [5.0, 0.99, 36.18], [7.95, 11.11, 36.41], [3.09, 0.33, 34.38], [5.0, 1.0, 34.29], [5.0, 0.99, 32.26], [3.09, 0.32, 32.26], [3.13, 0.24, 30.17], [4.94, 1.08, 30.19], [5.02, 1.17, 28.03], [3.06, 0.4, 28.07], [5.5, 12.01, 26.14], [4.84, 1.19, 26.13], [3.61, 5.03, 36.18], [4.31, 3.01, 36.41], [1.7, 4.37, 34.38], [3.61, 5.05, 34.29], [3.61, 5.04, 32.26], [1.7, 4.37, 32.26], [1.84, 4.18, 30.29], [3.56, 5.13, 30.27], [3.51, 4.89, 28.26], [1.63, 4.42, 28.27], [1.66, 4.68, 26.26], [3.59, 5.19, 26.29], [6.21, 3.68, 36.18], [0.49, 1.66, 36.41], [4.3, 3.02, 34.38], [6.21, 3.7, 34.29], [6.21, 3.69, 32.26], [4.3, 3.02, 32.26], [4.21, 3.13, 30.32], [6.23, 3.61, 30.23], [6.27, 3.59, 28.13], [4.27, 3.02, 28.24], [4.25, 3.21, 26.35], [6.12, 3.91, 26.11], [4.83, 7.73, 36.18], [5.52, 5.71, 36.41], [2.91, 7.07, 34.38], [4.83, 7.75, 34.29], [4.82, 7.74, 32.26], [2.92, 7.06, 32.26], [2.77, 7.25, 30.35], [4.83, 7.77, 30.32], [5.0, 7.62, 28.33], [2.91, 7.09, 28.33], [2.85, 7.11, 26.47], [4.82, 7.68, 26.39], [7.43, 6.38, 36.18], [1.7, 4.36, 36.41], [5.52, 5.72, 34.38], [7.43, 6.4, 34.29], [7.43, 6.39, 32.26], [5.52, 5.72, 32.26], [5.48, 5.45, 30.37], [7.4, 6.31, 30.29], [7.33, 6.49, 28.28], [5.47, 5.64, 28.33], [5.49, 5.76, 26.45], [7.37, 6.47, 26.2], [6.04, 10.43, 36.18], [6.74, 8.41, 36.41], [4.13, 9.77, 34.38], [6.04, 10.45, 34.29], [6.04, 10.44, 32.26], [4.13, 9.76, 32.26], [4.19, 9.99, 30.3], [6.1, 10.42, 30.27], [5.92, 10.59, 28.28], [4.16, 9.71, 28.26], [4.05, 9.62, 26.29], [6.07, 10.26, 26.33], [2.22, 9.08, 36.18], [2.92, 7.06, 36.41], [6.73, 8.42, 34.38], [2.22, 9.1, 34.29], [2.22, 9.09, 32.26], [6.73, 8.41, 32.26], [6.89, 8.28, 30.32], [2.25, 9.21, 30.25], [2.24, 9.2, 28.18], [6.76, 8.49, 28.34], [6.8, 8.28, 26.4], [2.24, 8.97, 26.11]], "relaxed_positions_A": [[5.42, 5.33, 6.79], [2.86, 0.17, 7.7], [5.09, 3.42, 7.71], [3.22, 2.35, 7.16], [6.46, 2.18, 8.97], [2.45, 11.91, 8.81], [2.13, 3.02, 8.99], [2.25, 5.28, 9.06], [3.21, 2.27, 10.86], [5.38, 3.02, 10.82], [3.23, 0.01, 10.86], [5.44, 5.32, 10.89], [2.21, 5.33, 12.71], [2.17, 3.04, 12.73], [6.42, 0.0, 12.73], [6.43, 2.26, 12.76], [5.39, 5.29, 14.57], [3.21, 0.0, 14.6], [5.38, 3.04, 14.6], [3.25, 2.3, 14.62], [6.46, 2.3, 16.44], [6.42, 0.0, 16.46], [2.17, 3.04, 16.46], [2.18, 5.29, 16.49], [3.22, 2.26, 18.3], [5.38, 3.04, 18.33], [3.21, 0.0, 18.33], [5.42, 5.33, 18.35], [2.19, 5.3, 20.17], [2.21, 3.0, 20.27], [0.03, 0.04, 20.2], [6.44, 2.3, 20.22], [5.3, 5.32, 22.1], [5.61, 12.09, 22.06], [5.36, 3.04, 22.07], [3.29, 2.22, 22.16], [6.52, 2.09, 23.76], [2.54, 11.95, 24.11], [2.17, 2.92, 24.02], [1.99, 5.12, 23.86], [3.34, 11.4, 6.79], [7.2, 6.25, 7.7], [3.01, 9.49, 7.71], [7.56, 8.42, 7.16], [4.37, 8.26, 8.97], [4.53, 5.83, 8.81], [6.47, 9.09, 8.99], [6.59, 11.36, 9.06], [7.55, 8.34, 10.86], [3.3, 9.09, 10.82], [1.15, 6.08, 10.86], [3.36, 11.4, 10.89], [6.54, 11.41, 12.71], [6.51, 9.11, 12.73], [4.34, 6.07, 12.73], [4.35, 8.33, 12.76], [3.31, 11.37, 14.57], [7.55, 6.07, 14.6], [3.3, 9.11, 14.6], [7.58, 8.37, 14.62], [4.37, 8.37, 16.44], [4.34, 6.07, 16.46], [6.51, 9.11, 16.46], [6.52, 11.37, 16.49], [7.56, 8.33, 18.3], [3.3, 9.11, 18.33], [7.55, 6.07, 18.33], [3.33, 11.41, 18.35], [6.59, 11.39, 20.14], [6.49, 9.1, 20.17], [4.32, 6.06, 20.19], [4.33, 8.31, 20.18], [3.4, 11.38, 22.01], [7.47, 6.06, 22.03], [3.22, 9.14, 21.96], [7.53, 8.36, 22.06], [4.27, 8.54, 23.82], [3.86, 6.32, 23.63], [6.49, 9.14, 23.94], [6.66, 11.42, 23.98], [3.44, 11.75, 36.27], [4.14, 9.73, 36.5], [7.95, 11.09, 34.47], [3.44, 11.76, 34.38], [3.44, 11.76, 32.36], [7.95, 11.08, 32.36], [7.85, 11.3, 30.36], [3.42, 11.84, 30.25], [3.57, 11.63, 28.03], [7.98, 11.17, 28.25], [8.12, 10.87, 26.32], [3.55, 11.63, 25.92], [2.4, 2.3, 36.27], [3.1, 0.28, 36.5], [0.49, 1.64, 34.47], [2.4, 2.32, 34.38], [2.4, 2.31, 32.36], [0.49, 1.63, 32.36], [0.45, 1.56, 30.37], [2.39, 2.26, 30.26], [2.28, 2.48, 28.05], [0.55, 1.59, 28.2], [6.66, 2.1, 26.26], [2.32, 2.62, 25.9], [5.0, 0.95, 36.27], [7.96, 11.08, 36.5], [3.09, 0.29, 34.47], [5.0, 0.97, 34.38], [5.0, 0.96, 32.36], [3.09, 0.29, 32.36], [3.16, 0.25, 30.25], [4.95, 1.09, 30.31], [5.06, 1.11, 28.18], [3.1, 0.39, 28.17], [5.46, 12.04, 26.21], [4.9, 1.19, 26.3], [3.62, 5.0, 36.27], [4.31, 2.98, 36.5], [1.71, 4.34, 34.47], [3.62, 5.02, 34.38], [3.62, 5.01, 32.36], [1.71, 4.33, 32.36], [1.85, 4.19, 30.39], [3.59, 5.12, 30.33], [3.55, 5.03, 28.26], [1.64, 4.41, 28.34], [1.69, 4.65, 26.34], [3.59, 5.22, 26.23], [6.22, 3.65, 36.27], [0.5, 1.63, 36.5], [4.31, 2.99, 34.47], [6.22, 3.67, 34.38], [6.22, 3.66, 32.36], [4.31, 2.98, 32.36], [4.18, 3.17, 30.42], [6.22, 3.65, 30.34], [6.22, 3.54, 28.22], [4.25, 3.03, 28.32], [4.19, 3.32, 26.42], [6.13, 3.91, 26.2], [4.83, 7.7, 36.27], [5.53, 5.68, 36.5], [2.92, 7.04, 34.47], [4.83, 7.71, 34.38], [4.83, 7.71, 32.36], [2.92, 7.03, 32.36], [2.73, 7.25, 30.41], [4.83, 7.72, 30.41], [5.02, 7.61, 28.44], [2.94, 7.07, 28.39], [2.9, 7.07, 26.5], [4.85, 7.7, 26.47], [7.43, 6.35, 36.27], [1.71, 4.33, 36.5], [5.52, 5.69, 34.47], [7.43, 6.36, 34.38], [7.43, 6.36, 32.36], [5.52, 5.68, 32.36], [5.46, 5.69, 30.4], [7.41, 6.29, 30.37], [7.34, 6.49, 28.35], [5.51, 5.62, 28.35], [5.49, 5.73, 26.47], [7.38, 6.48, 26.28], [6.05, 10.4, 36.27], [6.74, 8.38, 36.5], [4.14, 9.74, 34.47], [6.05, 10.41, 34.38], [6.04, 10.41, 32.36], [4.14, 9.73, 32.36], [4.12, 10.02, 30.38], [6.07, 10.39, 30.38], [5.93, 10.58, 28.4], [4.16, 9.68, 28.36], [4.07, 9.64, 26.39], [6.08, 10.28, 26.44], [2.23, 9.05, 36.27], [2.93, 7.03, 36.5], [6.74, 8.39, 34.47], [2.23, 9.06, 34.38], [2.23, 9.06, 32.36], [6.74, 8.38, 32.36], [6.89, 8.28, 30.42], [2.25, 9.22, 30.33], [2.21, 9.21, 28.24], [6.77, 8.5, 28.42], [6.85, 8.35, 26.44], [2.25, 8.97, 26.17]], "largest_force_eV_per_A": 0.08}, "run_times": ["structure search with the learned potential PET-MAD and D3 (188 atoms): 455 s on 16 vCPUs (AMD EPYC).", "r²SCAN+rVV10 potentials and edges of a bulk crystal in our DFT code (8 atoms): 6 s on 16 vCPUs (AMD EPYC).", "HSE06 band edges of a bulk crystal in our DFT code (8 atoms): 15 s on 16 vCPUs (AMD EPYC).", "r²SCAN+rVV10 relaxation of a slab in our DFT code, 4 runs (80 to 188 atoms): 103 to 3,695 s each on 16 vCPUs (AMD EPYC, Intel Xeon).", "r²SCAN+rVV10 single point of a slab in our DFT code (188 atoms): 464 s on 60 vCPUs (AMD EPYC).", "r²SCAN+rVV10 single point of a slab in our DFT code, 2 runs (80 to 108 atoms): 94 to 117 s each on 16 vCPUs (AMD EPYC)."]}